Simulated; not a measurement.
{"formula": "TiAgAl", "space_group": "Imma", "property": "orbital make-up of the electronic states", "method": {"name": "r²SCAN, with Löwdin's projections of the states", "program": "our DFT code", "known_error": "In our tests on 61 crystals, our DFT code and VASP agreed within 0.05 eV on a centre and 1 point on a share nine times in ten, but another choice of orbitals often changes a share by 10 to 60% of itself, and typically moves a centre by 0.1 eV, or by 0.3 for an early metal's d and 0.7 for a metal's p."}, "notes": ["Our DFT code projects the states on free atoms' orbitals, made orthogonal by Löwdin's method, and our own script averages over energy, so counts and shares are approximate.", "A shell's centre is the mean energy of the middle 80% of its filled states, over all its element's atoms, and its marks are the means around their 10% and 90% points. Its count includes its share of the bonds, so a formally empty shell has one too.", "Energies are from the Fermi level, and states are counted down to −12 eV, or −17 for Ti 3d and Al 3p. A shell may have gaps between its marks, so its centre is a mean and needn't be a level. Weight in a distant band can pull a mark far out, and the centre too.", "Densities of states are of both spins, and are converged to about 5%, except beside narrow peaks and in dips. Those at the Fermi level are averaged over about 0.1 eV, so beside a steep edge they take in its tail.", "The rest of the states lies in shells that aren't named, such as most elements' outer s, or in no orbital, as between the atoms. Most metals' empty p shells aren't projected on, so their neighbours' counts and shares take in part of that weight.", "The remaining notes are on the crystal's structure and ground state.", "r²SCAN can give a metal moments that are too large, or that the real one lacks, and can choose the wrong order."], "values": {"filled_shells": {"Ti 3d": {"electrons_per_atom": 2.8, "centre_eV": -1.24, "lower_mark_eV": -4.1, "upper_mark_eV": -0.3}, "Ag 4d": {"electrons_per_atom": 9.7, "centre_eV": -5.8, "lower_mark_eV": -7.0, "upper_mark_eV": -4.4}, "Al 3p": {"electrons_per_atom": 2.7, "centre_eV": -3.3, "lower_mark_eV": -7.1, "upper_mark_eV": -0.8}}, "states_at_the_fermi_level_per_eV_per_atom": 0.48, "mean_states_per_eV_per_atom_in_ranges_from_the_fermi_level": {"−1.5 to 0 eV": 0.71, "−0.3 to 0 eV": 0.51, "0 to 0.3 eV": 0.47, "0 to 1.5 eV": 0.8}, "shares_at_the_fermi_level_percent": {"Ti 3d": 66, "Al 3p": 16, "Ag 4d": 5, "the rest": 14}, "states_at_the_fermi_level_per_eV_per_atom_of_its_element": {"Ti 3d": 0.94, "Ag 4d": 0.065, "Al 3p": 0.23}}, "structure": {"cell": {"a": 5.296, "b": 5.244, "c": 7.241}, "sites": [["Ti", "4e", 0, 0.25, 0.6292], ["Ag", "4c", 0.25, 0.25, 0.25], ["Al", "4a", 0, 0, 0]], "relaxed_in": "r²SCAN", "starting_structure": "a guess, made by putting other elements into a known structure and scaling its cell"}, "ground_state": {"method": "r²SCAN", "program": "our DFT code", "energy_above_hull_meV_per_atom": 114, "magnetic_order": "ferromagnetic"}, "notes_on_the_results": {"notes": ["Within 1.5 eV of the Fermi level the density of states, per eV and atom and averaged over about 0.1 eV, is highest (1.40) at +1.40 eV. Within 1.5 eV of the Fermi level it is lowest (0.44) at +0.40 eV."]}, "run_times": {"this_property": ["Our DFT code, r²SCAN single point with density of states (6 atoms, 10×10×10 k-mesh, 18×18×18 k-mesh for the density of states, spin-polarised): 58 s on 16 vCPUs (AMD EPYC)."]}}